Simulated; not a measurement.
{"title": "Ordered monolayers of R–SH (R = butyl) on bare CoSi₂(111), ending in a Si–Co–Si trilayer", "method": "Plane-wave PAW DFT in VASP 6.6.1, at 0 K with no vibrations. rev-vdW-DF2 relaxed the structures, and r²SCAN+rVV10, optB88-vdW and BEEF-vdW are single points on those. The three vdW-DFs use VASP's recommended PAW datasets at 500 eV, and r²SCAN+rVV10 harder ones at 600 eV. The single points have real-space projectors, a dipole correction and on a metal a finer mesh of k-points than the relaxations. Smearing is Gaussian, of 0.15 eV on a metal and otherwise 0.03, and energies are extrapolated to none. At each density, rigid molecules with extended chains were packed from random starts, the learned potential PET-MAD-S with D3 relaxed and varied the best of those, and DFT relaxed the lowest few. The free molecule is the lowest of up to four conformers, with its chain extended.", "known_errors": "This kind of calculation missed our marks against measured monolayers, each of which was compared at its measured density, or else at the one with the lowest energy per molecule. For 33 layers the change of work function was off by 0.5 to 0.6 eV (69 to 87%, by the functional), mostly too negative, which is about as poor as guessing one value. Only 8 of those were measured from a clean face, and there rev-vdW-DF2 was off by 0.4 eV (56%). The tilts of 22 were off by 23° (109%), mostly too large. The thicknesses of 13 were off by 18%, and the densities of 18 by 19%, both mostly too small. The energies are unchecked. A second, harder search of 55 random layers found a packing over 0.1 eV lower for 3 of them, by up to 0.3 eV (16%). It moved their changes of work function, which depend strongly on the packing, by about 0.14 eV (12%) on average, and by up to 1.6 eV. Finer k-points moved 16 layers' energies by at most 0.02 eV (0.3% on average). The layer is a perfect crystal with at most three molecules in its cell, on a flat face. So small a cell can space the heads unevenly, which overstates a layer's crowding. A real layer has disordered chains, domains and pinholes, and may rebuild the face, as thiolates do on Cu, Ag and Au by binding adatoms. The search started from the stated form of the head, with acidic protons free to move, so another form may be lower. No barrier to forming the layer, or to its falling apart, was calculated. The energies leave out the entropy that a gas loses on binding, and any solvent, so they don't by themselves say which density forms. ", "face": {"name": "bare CoSi₂(111), ending in a Si–Co–Si trilayer", "made": "The slab was cut from the bulk crystal, with 3 Si–Co–Si trilayers. The lowest is held at the bulk's places. It keeps the lattice constants of r²SCAN+rVV10, and was relaxed again in each layer's own cell."}, "molecule": {"formula": "C₄H₁₀S", "smiles": "SCCCC", "R": "butyl"}, "equation": "R–SH → RS* + ½ H₂", "notation": "* marks what is on the face, and a negative energy is downhill from the clean face and the gas. A tilt is from the face's normal, and the thickness runs from the clean face's highest atom to each molecule's highest, both other than H, and is averaged over the cell's molecules. The change of work function is that of the vacuum level over the face, against that under the slab.", "layers": [{"molecules_per_nm²": 5.47, "area_per_molecule_Å²": 18.3, "molecules_in_the_cell": 2, "k_points": "7×7", "energy_per_area_in_rev-vdW-DF2_eV_per_nm²": -6.4, "work_function_of_the_clean_slab_eV": {"rev-vdW-DF2": 5.31, "r²SCAN+rVV10": 5.34, "optB88-vdW": 5.31, "BEEF-vdW": 5.36}, "gauche_bonds_within_the_cell's_tails": 0, "each_molecule's_bonds_to_the_face_Å": ["S–Si 2.24, S–Co 2.34", "S–Si 2.21, S–Co 2.30"], "packings_relaxed_with_the_potential": 80, "DFT's_other_packings_above_it_eV_per_molecule": [0.0, 0.15]}, {"molecules_per_nm²": 4.1, "area_per_molecule_Å²": 24.4, "molecules_in_the_cell": 2, "k_points": "6×6", "energy_per_area_in_rev-vdW-DF2_eV_per_nm²": -6.4, "work_function_of_the_clean_slab_eV": {"rev-vdW-DF2": 5.32, "r²SCAN+rVV10": 5.34, "optB88-vdW": 5.32, "BEEF-vdW": 5.37}, "gauche_bonds_within_the_cell's_tails": 0, "each_molecule's_bonds_to_the_face_Å": ["S–Si 2.22, S–Co 2.33", "S–Si 2.22, S–Co 2.32"], "packings_relaxed_with_the_potential": 80, "DFT's_other_packings_above_it_eV_per_molecule": [0.07, 0.1]}, {"molecules_per_nm²": 3.28, "area_per_molecule_Å²": 30.5, "molecules_in_the_cell": 2, "k_points": "5×7", "energy_per_area_in_rev-vdW-DF2_eV_per_nm²": -5.5, "work_function_of_the_clean_slab_eV": {"rev-vdW-DF2": 5.32, "r²SCAN+rVV10": 5.34, "optB88-vdW": 5.31, "BEEF-vdW": 5.37}, "gauche_bonds_within_the_cell's_tails": 0, "each_molecule's_bonds_to_the_face_Å": ["S–Si 2.21, S–Co 2.34", "S–Si 2.20, S–Co 2.32"], "packings_relaxed_with_the_potential": 60, "DFT's_other_packings_above_it_eV_per_molecule": [0.01, 0.07]}], "between_the_densities": {"molecules_per_nm²_with_the_lowest_energy_per_molecule": {"rev-vdW-DF2": 3.28, "r²SCAN+rVV10": 3.28, "optB88-vdW": 3.28, "BEEF-vdW": 3.28}, "one_density_is_within_0.05_eV_of_the_lowest_in_every_method": true, "energy_of_each_added_molecule_eV": {"from 3.28 to 4.10 per nm²": {"rev-vdW-DF2": -1.1, "r²SCAN+rVV10": -1.2, "optB88-vdW": -1.2, "BEEF-vdW": -0.7}}, "note": "An added molecule's energy is a small difference between two layers, which magnifies their errors several times."}, "structure_of_one_layer": {"molecules_per_nm²": 5.47, "cell_Å": [[-5.629, 3.25, 0.0], [0.0, -6.5, 0.0], [0.0, 0.0, 36.0]], "atoms_Å": ["Si -3.75 0.00 1.00 held", "Co 0.00 -4.33 1.77 held", "Si 0.00 -2.17 2.53 held", "Si -1.91 -1.08 4.04", "Co -3.77 -2.18 4.91", "Si -3.76 0.01 5.65", "Si -5.67 1.14 7.17", "Co -1.88 -3.28 8.08", "Si -1.96 -1.05 8.61", "Si 0.00 0.00 1.00 held", "Co -1.88 -1.08 1.77 held", "Si -1.88 1.08 2.53 held", "Si -3.76 2.16 4.04", "Co -5.66 1.10 4.89", "Si -5.64 3.25 5.73", "Si -1.86 1.12 7.18", "Co -3.77 0.00 7.94", "Si -3.77 2.07 8.62", "Si -1.88 -3.25 1.00 held", "Co -3.75 2.17 1.77 held", "Si -3.75 -2.17 2.53 held", "Si -5.64 -1.07 4.04", "Co -1.86 1.08 4.89", "Si -1.88 -3.25 5.70", "Si -3.78 -2.21 7.20", "Co -5.65 3.23 8.21", "Si -5.58 -1.04 8.63", "S -6.15 -2.40 10.33", "C -4.89 -2.40 11.69", "C -5.59 -2.31 13.04", "C -4.55 -2.28 14.17", "C -5.14 -2.25 15.58", "H -4.21 -1.56 11.52", "H -4.29 -3.32 11.61", "H -6.23 -1.42 13.08", "H -6.28 -3.16 13.17", "H -3.89 -3.15 14.07", "H -3.90 -1.40 14.02", "H -5.82 -1.40 15.72", "H -4.35 -2.16 16.34", "H -5.71 -3.16 15.80", "S -2.08 -2.53 10.24", "C -0.66 -2.39 11.41", "C -1.30 -2.31 12.79", "C -0.33 -2.28 13.98", "C -1.10 -2.24 15.30", "H -0.07 -1.50 11.14", "H -0.01 -3.26 11.29", "H -1.95 -1.42 12.83", "H -1.98 -3.17 12.91", "H 0.32 -3.16 13.96", "H 0.35 -1.42 13.91", "H -1.74 -1.34 15.36", "H -0.43 -2.24 16.17", "H -1.77 -3.11 15.40"]}, "run_times": ["rev-vdW-DF2 relaxation of a molecule in VASP, with the learned potential PET-MAD-S choosing the steps, 2 runs (15 atoms): 190 to 277 s each on 32 vCPUs (AMD EPYC).", "single points of a molecule in VASP, in rev-vdW-DF2, optB88-vdW, BEEF-vdW (15 atoms): 207 s on 32 vCPUs (Intel Xeon).", "single points of a molecule in VASP, in r²SCAN+rVV10 (15 atoms): 176 s on 32 vCPUs (Intel Xeon).", "rev-vdW-DF2 relaxation of a molecule in VASP, with the learned potential PET-MAD-S choosing the steps (2 atoms): 160 s on 8 vCPUs (AMD EPYC).", "single points of a molecule in VASP, in rev-vdW-DF2, optB88-vdW, BEEF-vdW (2 atoms): 206 s on 8 vCPUs (AMD EPYC).", "single points of a molecule in VASP, in r²SCAN+rVV10 (2 atoms): 183 s on 8 vCPUs (AMD EPYC).", "search over packings with the learned potential PET-MAD-S and D3, 3 runs (55 to 73 atoms): 252 to 345 s each on 32 vCPUs (AMD EPYC, Intel Xeon).", "rev-vdW-DF2 relaxation in VASP, with the learned potential PET-MAD-S choosing the steps, 10 runs (55 to 73 atoms): 1,057 to 9,507 s each on 32 vCPUs (AMD EPYC, Intel Xeon).", "rev-vdW-DF2 relaxation in VASP, with the learned potential PET-MAD-S choosing the steps, 7 runs (27 to 45 atoms): 1,063 to 1,908 s each on 16 vCPUs (AMD EPYC, Intel Xeon).", "single points in VASP, in rev-vdW-DF2, optB88-vdW, BEEF-vdW, 4 runs (55 to 73 atoms): 1,500 to 3,347 s each on 32 vCPUs (AMD EPYC, Intel Xeon).", "single points in VASP, in r²SCAN+rVV10, 6 runs (27 to 73 atoms): 3,379 to 8,004 s each on 32 vCPUs (AMD EPYC).", "single points in VASP, in rev-vdW-DF2, with spin, 3 runs (55 to 73 atoms): 619 to 1,081 s each on 32 vCPUs (AMD EPYC, Intel Xeon).", "single points in VASP, in rev-vdW-DF2, optB88-vdW, BEEF-vdW, 4 runs (27 to 45 atoms): 2,097 to 4,440 s each on 16 vCPUs (AMD EPYC, Intel Xeon)."]}